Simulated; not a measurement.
{"formula": "La5AsTe5", "space_group": "C2/m", "property": "plasma frequency and Fermi velocity", "method": {"name": "r²SCAN+rVV10", "program": "The DFT code and BoltzTraP2 26.3.1", "known_error": "In our tests on 28 metals, its plasma frequencies missed the measured ones by 13% in the median and were mostly too high, most of all in the magnets Fe and FeSn, at 1.7 and 2.6 times the measured."}, "notes": ["BoltzTraP2 interpolated the bands from 164 irreducible k-points. The sums over the Fermi surface are at 300 K, without spin–orbit coupling. The plasma frequency is Drude's, unscreened. All electrons are taken to have one mean free path λ, which isn't calculated. Correlations that make electrons heavier are left out."], "structure": {"cell": {"a": 14.337, "b": 6.398, "c": 9, "beta": 108.57}, "sites": [["La", "2a", 0, 0, 0], ["La", "4i", 0.3415, 0, 0.6775], ["La", "4i", 0.3424, 0, 0.1629], ["As", "2b", 0, 0.5, 0], ["Te", "2d", 0, 0.5, 0.5], ["Te", "4i", 0.1696, 0, 0.3358], ["Te", "4i", 0.1646, 0, 0.827]], "relaxed_in": "r²SCAN+rVV10", "starting_structure": "a guess, made by putting other elements into a known structure and scaling its cell"}, "values": {"plasma_frequency_eV": 2.87, "rms_fermi_velocity_1e5_m_per_s": 5.41, "resistivity_times_mean_free_path_1e-16_ohm_m2": 33.2, "lowest_plasma_frequency_eV": 2.5, "highest_plasma_frequency_eV": 3.23, "resistivity_times_mean_free_path_along_best_axis_1e-16_ohm_m2": 27.3, "resistivity_times_mean_free_path_along_worst_axis_1e-16_ohm_m2": 40.6}, "ground_state": {"method": "r²SCAN+rVV10", "program": "dft", "energy_above_hull_meV_per_atom": 39, "magnetic_order": "none"}, "notes_on_the_results": {"notes": ["The plasma frequency is 3.23 eV along b, 2.85 at 17° from [101] and 2.50 at 10° from [10−1], with a root mean square of 2.87. On their own k-mesh, these sums have 0.38 states per eV and atom at the Fermi level.", "The resistivity times λ is 27.3 × 10⁻¹⁶ Ω m² along b, 34.5 at 17° from [101] and 40.6 at 10° from [10−1], with a harmonic mean of 33.2."]}, "run_times": {"this_property": ["r²SCAN+rVV10 single point with band energies, 3 runs (11 atoms, 135 k-points): from 18 s (bands at 164 k-points) to 38 s (bands at 320 k-points) on 16 vCPUs (AMD EPYC), summing to 80 s.", "BoltzTraP2, band interpolation and Boltzmann transport, 2 runs (11 atoms, 5 bands): 3 s (58 irreducible k-points) and 3 s (164 irreducible k-points) on 4 vCPUs (Intel Xeon).", "Together these used 22 vCPU-minutes."]}}